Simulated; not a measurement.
{"series": "Adsorption of H2O2 on the bare nonpolar faces of hexagonal semiconductors", "what_changes": "the compound", "about": "These values are gathered from the members' own records, and the series may have further members that aren't given here. A pair of members is compared in the methods that have both. The methods disagree on it if two put it in opposite orders, each by more than any stated margin, and it's otherwise too close to tell if one is within that margin. Signs are counted likewise. A percentage is null where the mean size is within the margin. Agreement between methods doesn't show that they're right.", "quantities": [{"quantity": "adsorption energy, in eV", "methods_and_checks": ["Plane-wave PAW DFT, with one adsorbate in a periodic slab's cell. A learned potential proposed the poses, r²SCAN+rVV10 relaxed the best, and the other functionals took its lowest structure, which they relaxed again on metals and left as it was elsewhere, so another form may be lower in them. Each value is for the lowest structure found in which the adsorbate stays whole, counted from the clean slab and the free adsorbate, and is negative for binding. A member that reacted in every start, or in effect in its lowest structure, is missing. Reactions weren't searched for and no barrier was calculated, so a member with no remark on a lower product may be only metastable too. Members can also differ in their cell, as each one's coverage shows, and unlike surfaces in their slab's thickness and in how fully they're ended."], "members": [{"member": "bare AlN(10-10)", "note": "1.1 per nm²; O bonded to the surface's Al at 1.91 Å, hydrogen-bonded; the search also met a lower product of a reaction, at -4.39 eV in r²SCAN+rVV10; its class is unchecked against measurements", "r²SCAN+rVV10": -1.88, "rev-vdW-DF2": -1.72, "RPBE-D3": -1.58, "HSE06-D3": -1.79, "ωB97M-V": -1.75}, {"member": "bare GaN(10-10)", "note": "1.0 per nm²; O bonded to the surface's Ga at 2.05 Å, hydrogen-bonded; the search also met a lower product of a reaction, at -2.97 eV in r²SCAN+rVV10; its class is unchecked against measurements", "r²SCAN+rVV10": -1.44, "rev-vdW-DF2": -1.26, "RPBE-D3": -1.13, "HSE06-D3": -1.33, "ωB97M-V": -1.35}, {"member": "bare wurtzite ZnO(10-10)", "note": "0.7 per nm²; O bonded to the surface's Zn at 2.19 Å, hydrogen-bonded", "r²SCAN+rVV10": -1.59, "rev-vdW-DF2": -1.44, "RPBE-D3": -1.49, "HSE06-D3": -1.41, "ωB97M-V": -1.49}], "agreement": {"margin": 0.05, "all methods": {"on_each_member's_sign": {"agree": 3, "disagree": 0}, "on_each_pair's_order": {"agree": 3, "disagree": 0}}, "rev-vdW-DF2 against r²SCAN+rVV10": {"on_each_member's_sign": {"agree": 3, "disagree": 0}, "on_each_pair's_order": {"agree": 3, "disagree": 0}, "mean_difference": 0.163, "mean_absolute_difference_as_percent_of_the_mean_size": 10.0, "mean_absolute_difference_in_changes_between_members_as_percent_of_their_mean_size": 6.8}, "RPBE-D3 against r²SCAN+rVV10": {"on_each_member's_sign": {"agree": 3, "disagree": 0}, "on_each_pair's_order": {"agree": 3, "disagree": 0}, "mean_difference": 0.237, "mean_absolute_difference_as_percent_of_the_mean_size": 14.5, "mean_absolute_difference_in_changes_between_members_as_percent_of_their_mean_size": 47.7}, "HSE06-D3 against r²SCAN+rVV10": {"on_each_member's_sign": {"agree": 3, "disagree": 0}, "on_each_pair's_order": {"agree": 3, "disagree": 0}, "mean_difference": 0.127, "mean_absolute_difference_as_percent_of_the_mean_size": 7.7, "mean_absolute_difference_in_changes_between_members_as_percent_of_their_mean_size": 20.5}, "ωB97M-V against r²SCAN+rVV10": {"on_each_member's_sign": {"agree": 3, "disagree": 0}, "on_each_pair's_order": {"agree": 3, "disagree": 0}, "mean_difference": 0.107, "mean_absolute_difference_as_percent_of_the_mean_size": 6.5, "mean_absolute_difference_in_changes_between_members_as_percent_of_their_mean_size": 9.1}}}]}